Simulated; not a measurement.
{"title": "Diffusion of Ga through orthorhombic MoN, as an interstitial", "series": ["Ga in conducting nitrides, between the sites", "Guests in orthorhombic MoN, between the sites"], "method": "Plane-wave PAW DFT in our DFT code, in a neutral periodic cell of the ideal crystal, of fixed size, at 0 K, with no zero-point energy or spin–orbit coupling. The learned potential PET-OMat-S 1.0 proposed starting structures, and gives none of the values. r²SCAN relaxed them with quicker settings: a 2×2×2 k-mesh, a smearing of 0.2 eV, coarser grids, larger cores for a host's late metals, and plane waves that fade out around 390 eV. r²SCAN's energies are single points at those structures, on a 7×7×6 mesh (interpolated from a coarser one) with that cutoff at 510 eV and a search for lower electronic and magnetic states, and are extrapolated from a smearing of 0.1 eV to none. PBEsol, RPBE and optB86b-vdW gave single points on the coarse mesh, with spin only where r²SCAN has moments and with those structures stretched to each one's own lattice, and take r²SCAN's correction for the mesh.", "search": "The potential found 27 forms and tried 110 paths between them. r²SCAN then made 25 relaxations, screened the saddles that could matter by single points, and made 15 climbing-image elastic bands, from bent starts. No saddle's vibrations were calculated. The search lets the guest push out a host atom that stays near, but adds no other defect to the ideal crystal. This is diffusion through the perfect lattice, while in a real film grain boundaries are often much faster.", "definitions": "The migration barrier is the highest saddle of the lowest path found on which the guest can travel without end, over the defect's lowest form. The highest saddle over the guest's own element is the solution energy plus the barrier. The guest comes from orthorhombic (α) Ga. A relaxation volume is by how much the defect would swell the crystal at a fixed shape (which the bulk modulus also assumes), and directions are on the conventional cell's three axes.", "known_errors": "Interstitials' barriers in compounds haven't been checked against measurements. In tests, a final mesh 1.6 times as dense moved 9 barriers by 0.01 eV on average (0.4% of their size, and 0.03 eV at most), and 21 vacancies' formation energies by 0.03 eV on average (1.4% of their size, and 0.13 eV at most). Cells of twice the size moved 14 barriers by 0.09 eV on average (3.0% of their size, and 0.39 eV at most), and 12 vacancies' formation energies by 0.07 eV on average (2.3% of their size, and 0.29 eV at most). VASP in our DFT code's place moved 7 barriers by 0.01 eV on average (0.3% of their size, and 0.02 eV at most), and 4 vacancies' formation energies by 0.01 eV on average (0.3% of their size, and 0.02 eV at most). The search can miss a lower path or form. Of 53 routes that a test searched again, twice as hard and with other potentials, 4 ended with a saddle or a resting form over 0.1 eV lower, and 2 with one that much higher, by up to 23% of the barrier. ", "doubts": ["Some of these results are doubtful; see the notes after them."], "host": {"name": "orthorhombic MoN", "structure": "MnP type, a distortion of the NiAs stacking, as a model of the hexagonal δ phase, which is unstable at 0 K in r²SCAN", "space_group": "Pnma (62)", "r²SCAN lattice constants, Å": [5.619, 2.854, 5.016], "r²SCAN bulk modulus, GPa": 355, "supercell": "96 sites, at least 10.24 Å from their images", "formation energy, eV per atom": {"r²SCAN": -0.51, "PBEsol": -0.61, "RPBE": -0.22, "optB86b-vdW": -0.59}, "r²SCAN mean Bader charges, e": {"Mo": 1.48, "N": -1.48}, "r²SCAN chemical potentials, in eV from the pure elements'": {"Mo-rich": {"Mo": 0.0, "N": -1.03}, "N-rich": {"Mo": -1.03, "N": 0.0}}}, "values": {"migration barrier, eV": {"r²SCAN": 2.04, "PBEsol": 2.28, "RPBE": 2.16, "optB86b-vdW": 2.19}, "solution energy, eV": {"r²SCAN": 7.78, "PBEsol": 7.2, "RPBE": 7.01, "optB86b-vdW": 7.24}, "highest saddle over the guest's own element, eV": {"r²SCAN": 9.81, "PBEsol": 9.48, "RPBE": 9.17, "optB86b-vdW": 9.42}, "directions": "That barrier is for travel along [0 1 0] or any equivalent.", "migration barrier within the (1 0 0) plane or any equivalent, eV": {"r²SCAN": 2.12, "PBEsol": 2.34, "RPBE": 2.16, "optB86b-vdW": 2.22}, "migration barrier in all three dimensions, eV": {"r²SCAN": 2.77, "PBEsol": 3.77, "RPBE": 3.21, "optB86b-vdW": 3.43}, "with the guest never resting on a host atom's site": {"lowest such form over the lowest of all, eV": {"r²SCAN": 0.83, "PBEsol": 1.42, "RPBE": 1.4, "optB86b-vdW": 1.31}, "migration barrier from that form, eV": {"r²SCAN": 1.95, "PBEsol": 2.35, "RPBE": 1.81, "optB86b-vdW": 2.11}}, "agreement": "r²SCAN, PBEsol, RPBE and optB86b-vdW put the migration barrier from 2.04 to 2.28 eV, a spread of 12% of r²SCAN's value."}, "rates": {"about": "Each is log₁₀ of a rate in s⁻¹, as ν exp(−E/kT) with that functional's energy. ν is 5.1 THz, the frequency in a sine-shaped well of the limiting hop's r²SCAN height, length and mass. That leaves out the entropy and the number of equivalent hops, which can add two or more decades, and an error of 0.1 eV is 0.75 decades at 400 °C.", "one interstitial's passages over the highest saddle": {"100 °C": {"r²SCAN": -14.8, "PBEsol": -18.1, "RPBE": -16.4, "optB86b-vdW": -16.8}, "400 °C": {"r²SCAN": -2.5, "PBEsol": -4.4, "RPBE": -3.4, "optB86b-vdW": -3.7}, "800 °C": {"r²SCAN": 3.1, "PBEsol": 2.0, "RPBE": 2.6, "optB86b-vdW": 2.4}}}, "the lowest form, in r²SCAN": {"form": "The guest is on a site of N, 0.1 Å from its centre. Empty or shared site: N (3.3 Å from the guest). An atom of N (2.6 Å from the guest) lies off the sites, 1.36 Å from an atom of N. An atom of N (3.8 Å from the guest) lies off the sites, 1.36 Å from an atom of N.", "guest's nearest atoms' distances, Å": {"Mo": [2.36, 2.36, 2.36, 2.38, 2.39, 2.42], "N": [2.6, 2.8, 2.89, 2.92, 2.94, 2.97, 3.03]}, "guest's Bader charge, e": -0.33, "guest's Bader volume, Å³": 12.3, "guest's moment, μB": 0.0, "relaxation volume, Å³": 21.0, "atoms around the guest (x y z from it, Å)": "Mo 1.45 -0.01 1.86; Mo 1.49 -1.47 -1.11; Mo -1.47 0.31 1.83; Mo -1.51 1.64 -0.85; Mo -1.44 -1.47 -1.22; Mo 1.46 1.59 -1.10; N -2.11 -1.33 0.72; N 0.05 -2.80 -0.06; N -0.10 -1.36 2.55; N 0.07 2.92 -0.02; N -0.01 1.52 2.52; N -0.07 1.50 -2.56; N 0.01 -1.40 -2.69; N 2.71 -1.38 0.75; N 2.72 1.50 0.82; N -2.78 0.07 -1.75; N -2.93 1.45 0.75; N 2.87 0.06 -1.77"}, "the highest saddle, in r²SCAN": {"on a hop in which": "an atom of N moves 1.64 Å and the guest moves 1.59 Å", "guest's nearest atoms' distances, Å": {"N": [1.78, 2.17, 2.22], "Mo": [2.26, 2.26]}, "guest's Bader charge, e": 0.69, "guest's Bader volume, Å³": 9.5, "guest's moment, μB": 0.0, "relaxation volume, Å³": 21.4, "atoms around the guest (x y z from it, Å)": "N -1.53 0.78 -0.44; N -0.33 -0.65 2.04; N -0.19 -2.16 -0.44; Mo 1.30 0.99 1.56; Mo 1.29 -0.78 -1.69; Mo -1.83 -0.90 -1.44; Mo -1.86 0.89 1.47; N 2.44 -0.69 0.41; Mo 1.18 2.17 -1.37; Mo 1.12 -2.19 1.39; Mo -1.75 -2.16 1.09; N -0.36 2.18 2.13; N -0.34 -0.70 -3.00; Mo -1.78 2.41 -1.38; N -3.24 -0.74 0.41; N 2.52 2.21 0.40"}, "path": {"about": "Energies here are r²SCAN's with the quicker settings, over form A, which is the lowest with the final ones. These hops can be repeated without end, and each round advances the guest by 2.85 Å along [0 1 0] on average.", "forms": {"A": {"energy, eV": 0.0, "form": "The guest is on a site of N, 0.1 Å from its centre. Empty or shared site: N (3.3 Å from the guest). An atom of N (2.6 Å from the guest) lies off the sites, 1.36 Å from an atom of N. An atom of N (3.8 Å from the guest) lies off the sites, 1.36 Å from an atom of N."}, "B": {"energy, eV": 0.89, "form": "The guest lies off the sites, 1.62 Å from the nearest."}, "C": {"energy, eV": 1.49, "form": "The guest is on a site of N, 0.25 Å from its centre. An atom of N lies off the sites, 1.75 Å from the guest."}}, "hops": [{"from": "B", "to": "C", "in which": "an atom of N moves 1.64 Å and the guest moves 1.59 Å", "top, eV": 2.06}, {"from": "C", "to": "B", "in which": "an atom of N moves 1.64 Å and the guest moves 1.59 Å", "top, eV": 2.06}]}, "notes_on_the_results": {"doubts": ["With the quicker settings the perfect supercell distorts by itself, and gains 0.07 eV. Its defects may distort it differently, so their energies are uncertain by about that much."]}, "run_times": ["r²SCAN relaxation of the perfect supercell, in our DFT code (96 atoms): 48 s on 16 vCPUs (AMD EPYC).", "r²SCAN single points at the full cutoff, on the fine mesh with a search for lower electronic states, and on the coarse mesh, in our DFT code (96 atoms): 607 s on 16 vCPUs (AMD EPYC).", "single points in PBEsol, RPBE, optB86b-vdW, in our DFT code (96 atoms): 63 s on 8 vCPUs (AMD EPYC).", "relaxations of a reference crystal or molecule in each functional, in our DFT code, 8 runs (1 to 8 atoms): 6 to 79 s each on 8 vCPUs (AMD EPYC).", "a search for forms and paths with the learned potential PET-OMat-S 1.0, which only proposes structures (97 atoms): 1,847 s on 8 vCPUs (AMD EPYC).", "a stretch of the search for the lowest path, which is many r²SCAN relaxations and elastic bands, in our DFT code (97 atoms): 294 s on one H100.", "r²SCAN single points at the full cutoff, on the fine mesh with a search for lower electronic states, and on the coarse mesh, in our DFT code, 6 runs (97 atoms): 30 to 40 s each on one H100.", "single points in PBEsol, RPBE, optB86b-vdW, in our DFT code (97 atoms): 43 s on one H100."]}